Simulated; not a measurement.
{"material": "F-43m AlP(100) on R-3m CdCN₂(01-12)", "family": "junctions of semiconductors and insulators", "design": {"substrate": "CdCN2", "film": "AlP", "fit": 1}, "method": "One abrupt interface between two stoichiometric slabs in vacuum, at 0 K, with the film strained to the substrate. Indices are on the axes of each space group's standard setting. Each crystal was relaxed beforehand in r²SCAN+rVV10 in VASP. The learned potential PET-MAD ranked its faces and endings, and with D3 chose the arrangement, and but for magnetic metals and some other magnets set the film's thinning and inner displacements and each slab's far face, which DFT holds as they are. r²SCAN+rVV10 in our DFT code (PAW, 480 eV, dipole correction) relaxed up to 6 Å on each side of the interface, and the same atoms of each slab alone, for up to three pairs of endings. The values are those of the pair with the highest work of separation less the cost of its two cuts, which is the potential's less what the bare slabs gain in DFT. Band edges are those of the unstrained bulk crystals in HSE06, plus any spin–orbit shift from r²SCAN in VASP, lined up by the atoms' potentials in each slab's middle, and followed to the interface along any field there.", "check_against_measurements": {"summary": "The valence offsets were compared with published measurements on 103 pairs, whatever face was measured, and the conduction offsets on 40, many of them derived from measured gaps. They were 0.91 and 0.93 eV off (root mean square). Half of the valence offsets were within 0.38 eV, but 19 missed by over 1 eV, and the worst by 3.9 eV. Sorted afterwards, those with a face that is said to be made neutral by a partly filled plane, or with a warning of a field, did no better than predicting no change, and those with a gap of over 6 eV were about 1.2 eV off. The work and the dipole are unchecked. About a fifth of the library was added after this comparison: most of its magnets, ordered alloys and semimetals, every crystal of over 24 atoms, and those with Pr, Nd or a noble gas.", "properties": {"valence offset": {"bar": "missed, with a mean error in a change of 0.92 eV, against a bar of 0.35 and 1.76 for predicting no change", "least_change_taken_as_resolved": "0.95 eV"}, "conduction offset": {"bar": "missed, with a mean error in a change of 0.70 eV, against a bar of 0.35 and 1.42 for predicting no change", "least_change_taken_as_resolved": "0.95 eV"}}}, "known_limit": "Our DFT code often warns that a k-mesh, which is shifted off Γ, lacks the crystal's symmetry. For 107 bulk crystals with that warning, the HSE06 gaps were within 0.1 eV of VASP's. Its effect on the slabs is untested.", "warnings": ["Nothing tests how far the two crystals would react in time, or whether this interface could be grown. Other faces, endings or oxygen contents can give very different values."], "caution": "Some of these results are doubtful; see the notes after them.", "substrate": {"formula": "CdCN2", "space_group": "R-3m", "lattice_lengths_A": [3.533, 3.533, 14.586], "face": "(01-12)", "cells_in_the_ending": 1, "outer_planes_before_relaxing": "N, CdC at 0.5 Å, N at 1.0 Å, N at 2.8 Å", "on_the_relaxed_bare_face": "each element's outermost atom lies at a depth of 0.0 Å for N, 0.3 Å for C and 0.4 Å for Cd", "hse06_gap_eV": 3.6, "r2scan_rvv10_gap_without_spin_orbit_coupling_eV": 2.73, "spin_orbit_coupling_included": true, "bare_ionisation_energy_eV": 5.7, "bare_electron_affinity_eV": 2.11}, "film": {"formula": "AlP", "space_group": "F-43m", "lattice_lengths_A": [5.464, 5.464, 5.464], "face": "(100)", "cells_in_the_ending": 2, "outer_planes_before_relaxing": "Al, P₂ at 1.4 Å, Al₂ at 2.7 Å", "on_the_relaxed_bare_face": "each element's outermost atom lies at a depth of 0.0 Å for Al and 0.1 Å for P", "note": "The lattice lengths are the unstrained crystal's, and the bare levels the strained film's.", "hse06_gap_eV": 2.27, "r2scan_rvv10_gap_without_spin_orbit_coupling_eV": 1.86, "spin_orbit_coupling_included": false, "bare_ionisation_energy_eV": 5.75, "bare_electron_affinity_eV": 3.48}, "fit": "4 cells of AlP(100) on 3 of CdCN₂(01-12), with [010] along [01-1-1], in 55.9 Å² and 140 atoms; the film is strained by −3.0% and −3.5% in the plane and +3.1% along its normal", "values": {"valence_offset_eV": 0.81, "conduction_offset_eV": -0.53, "work_of_separation_J_per_m2": 1.17, "shortest_distance_across_A": 1.89, "interface_dipole_eV": 0.85, "alignment": "straddling (type I), with the lower conduction edge in AlP and the higher valence edge in AlP"}, "standard_errors": {}, "definitions": {"valence_offset_eV": "The film's valence edge less the substrate's.", "conduction_offset_eV": "The film's conduction edge less the substrate's.", "work_of_separation_J_per_m2": "The energy to part the interface into two relaxed slabs, with the film still strained.", "shortest_distance_across_A": "The shortest distance between an atom of the substrate and one of the film.", "interface_dipole_eV": "How far joining raises the film's levels against the substrate's, from where a common vacuum level puts them."}, "search": ["the learned potential PET-MAD, with D3's dispersion, relaxed 32 placings of 2 pairs of endings, and has a work of separation of 1.13 J/m² for this one", "CdCN₂ ends, before relaxing and in one cell of its face, in N, CdC at 0.5 Å, N at 1.0 Å, N at 2.8 Å", "AlP(100) is made neutral by a partly filled outer plane, and ends, before relaxing and in 2 cells of its face, in Al, P₂ at 1.4 Å, Al₂ at 2.7 Å"], "other_endings": ["in the same DFT with AlP ending in P, Al₂ at 1.4 Å, P₂ at 2.7 Å, which ranks 0.86 J/m² behind: valence offset +0.19 eV, conduction offset −1.14 eV, dipole +1.80 eV and work of separation 0.60 J/m², with a bare ionisation energy of 7.31 eV for AlP and P–N nearest across (its joined cell's furthest atom, of P, moved 0.90 Å; less sure, for states deep in a bare slab's gap)"], "bonding": "shortest distance across 1.89 Å (Al–N, the film's atom first); contacts within 1.17 times their covalent radii and 0.7 Å of both atoms' shortest: Al–N 5.4 per nm² at 1.89–2.05 Å, P–Cd 5.4 per nm² at 2.59–2.71 Å", "structure": {"cell_A": [[0.0, 5.273, 0.0], [-10.599, 0.0, 0.0], [0.0, 0.0, 50.4]], "symbols": "N Cd C N N Cd C N N Cd C N N Cd C N N Cd C N N Cd C N N Cd C N N Cd C N N Cd C N N Cd C N N Cd C N N Cd C N N Cd C N N Cd C N N Cd C N N Cd C N N Cd C N N Cd C N N Cd C N N Cd C N N Cd C N Al P P Al Al P P Al Al P P Al Al P P Al Al P P Al Al P P Al Al P P Al Al P P Al Al P P Al Al P P Al Al P P Al Al P P Al Al P P Al Al P P Al", "substrate_atoms": 84, "positions_from_the_learned_potential_A": [[-5.3, 1.88, 6.58], [-7.06, 3.27, 6.98], [-5.3, 0.7, 6.89], [-5.3, 4.78, 7.23], [-3.53, 3.13, 9.33], [-5.3, 4.62, 9.66], [-7.07, 1.98, 9.74], [-7.06, 0.82, 10.14], [-5.3, 4.31, 12.03], [-7.07, 0.54, 12.5], [-5.3, 3.17, 12.5], [-5.3, 2.04, 12.98], [-3.53, 0.22, 14.85], [-5.3, 1.72, 15.32], [-7.07, 4.36, 15.32], [-7.07, 3.22, 15.8], [-5.3, 1.4, 17.67], [-7.07, 2.91, 18.14], [-5.3, 0.27, 18.14], [-5.3, 4.41, 18.62], [-3.52, 2.68, 20.48], [-5.19, 4.19, 20.91], [-7.09, 1.52, 20.88], [-7.12, 0.33, 21.2], [-5.22, 4.14, 23.36], [-7.18, 5.25, 23.37], [-5.55, 3.03, 23.8], [-5.89, 1.96, 24.26], [-1.76, 1.88, 6.58], [-3.53, 3.27, 6.98], [-1.76, 0.7, 6.89], [-1.76, 4.78, 7.23], [-0.0, 3.13, 9.33], [-1.77, 4.62, 9.66], [-3.53, 1.98, 9.74], [-3.53, 0.82, 10.14], [-1.77, 4.31, 12.03], [-3.53, 0.54, 12.5], [-1.77, 3.17, 12.5], [-1.77, 2.04, 12.98], [-0.0, 0.22, 14.85], [-1.77, 1.72, 15.32], [-3.53, 4.36, 15.32], [-3.53, 3.22, 15.8], [-1.77, 1.4, 17.67], [-3.53, 2.91, 18.14], [-1.77, 0.27, 18.14], [-1.77, 4.41, 18.62], [-0.01, 2.51, 20.56], [-1.79, 4.13, 21.01], [-3.49, 1.51, 20.89], [-3.46, 0.37, 21.29], [-1.66, 3.42, 23.28], [-3.97, 5.14, 24.98], [-1.94, 2.36, 23.77], [-2.14, 1.26, 24.36], [-8.83, 1.88, 6.58], [-10.6, 3.27, 6.98], [-8.83, 0.7, 6.89], [-8.83, 4.78, 7.23], [-7.07, 3.13, 9.33], [-8.83, 4.62, 9.66], [-0.0, 1.98, 9.74], [-10.6, 0.82, 10.14], [-8.83, 4.31, 12.03], [0.0, 0.54, 12.5], [-8.83, 3.17, 12.5], [-8.83, 2.04, 12.98], [-7.07, 0.22, 14.85], [-8.83, 1.72, 15.32], [0.0, 4.36, 15.32], [-10.6, 3.22, 15.8], [-8.83, 1.4, 17.67], [0.0, 2.91, 18.14], [-8.83, 0.27, 18.14], [-8.83, 4.41, 18.62], [-7.05, 2.7, 20.55], [-8.93, 4.09, 20.9], [-10.59, 1.44, 21.16], [-10.58, 0.34, 21.74], [-8.9, 3.6, 23.35], [-0.06, 5.08, 24.06], [-8.73, 2.5, 23.85], [-8.55, 1.4, 24.39], [-4.19, 1.9, 43.82], [-0.43, 0.37, 43.79], [-2.66, 3.43, 43.79], [-4.2, 4.54, 42.33], [-1.55, 1.9, 42.34], [-0.21, 3.2, 40.9], [-2.89, 0.59, 40.91], [-9.5, 1.9, 39.49], [-1.55, 4.54, 39.51], [-0.22, 0.58, 38.1], [-2.87, 3.22, 38.1], [-9.5, 4.53, 36.69], [-1.55, 1.9, 36.69], [-0.22, 3.22, 35.28], [-2.87, 0.58, 35.28], [-4.2, 1.9, 33.87], [-1.55, 4.53, 33.87], [-0.22, 0.58, 32.46], [-2.87, 3.22, 32.46], [-9.5, 4.53, 31.03], [-1.54, 1.9, 31.05], [-0.21, 3.17, 29.62], [-2.87, 0.62, 29.62], [-9.43, 1.91, 28.15], [-1.52, 4.54, 28.25], [-0.05, 0.37, 26.74], [-3.02, 3.42, 26.84], [-1.71, 1.75, 26.13], [-9.49, 1.9, 43.82], [-5.73, 0.37, 43.79], [-7.96, 3.43, 43.79], [-9.5, 4.54, 42.33], [-6.85, 1.9, 42.34], [-5.51, 3.2, 40.9], [-8.18, 0.59, 40.91], [-4.2, 1.9, 39.49], [-6.85, 4.54, 39.51], [-5.52, 0.58, 38.1], [-8.17, 3.22, 38.1], [-4.2, 4.53, 36.69], [-6.85, 1.9, 36.69], [-5.52, 3.22, 35.28], [-8.17, 0.58, 35.28], [-9.5, 1.9, 33.87], [-6.85, 4.53, 33.87], [-5.52, 0.58, 32.46], [-8.17, 3.22, 32.46], [-4.17, 4.56, 31.05], [-6.87, 1.88, 31.07], [-5.53, 3.22, 29.73], [-8.18, 0.59, 29.65], [-4.28, 1.95, 28.24], [-6.88, 4.45, 28.3], [-5.57, 0.51, 26.9], [-8.29, 3.43, 26.82], [-7.09, 1.84, 25.76]], "relaxed_positions_A": [[-5.3, 1.88, 6.58], [-7.06, 3.27, 6.98], [-5.3, 0.7, 6.89], [-5.3, 4.78, 7.23], [-3.53, 3.13, 9.33], [-5.3, 4.62, 9.66], [-7.07, 1.98, 9.74], [-7.06, 0.82, 10.14], [-5.3, 4.31, 12.03], [-7.07, 0.54, 12.5], [-5.3, 3.17, 12.5], [-5.3, 2.04, 12.98], [-3.53, 0.22, 14.85], [-5.3, 1.72, 15.32], [-7.07, 4.36, 15.32], [-7.07, 3.22, 15.8], [-5.3, 1.4, 17.67], [-7.07, 2.91, 18.14], [-5.3, 0.27, 18.14], [-5.3, 4.41, 18.62], [-3.54, 2.68, 20.47], [-5.2, 4.19, 20.92], [-7.1, 1.49, 20.89], [-7.14, 0.3, 21.23], [-5.2, 4.12, 23.33], [-7.18, 5.19, 23.42], [-5.54, 3.01, 23.75], [-5.89, 1.94, 24.2], [-1.76, 1.88, 6.58], [-3.53, 3.27, 6.98], [-1.76, 0.7, 6.89], [-1.76, 4.78, 7.23], [-0.0, 3.13, 9.33], [-1.77, 4.62, 9.66], [-3.53, 1.98, 9.74], [-3.53, 0.82, 10.14], [-1.77, 4.31, 12.03], [-3.53, 0.54, 12.5], [-1.77, 3.17, 12.5], [-1.77, 2.04, 12.98], [0.0, 0.22, 14.85], [-1.77, 1.72, 15.32], [-3.53, 4.36, 15.32], [-3.53, 3.22, 15.8], [-1.77, 1.4, 17.67], [-3.53, 2.91, 18.14], [-1.77, 0.27, 18.14], [-1.77, 4.41, 18.62], [-0.01, 2.5, 20.52], [-1.79, 4.12, 21.02], [-3.5, 1.51, 20.87], [-3.46, 0.37, 21.28], [-1.67, 3.41, 23.25], [-3.92, 5.08, 24.97], [-1.94, 2.34, 23.72], [-2.13, 1.25, 24.34], [-8.83, 1.88, 6.58], [-10.6, 3.27, 6.98], [-8.83, 0.7, 6.89], [-8.83, 4.78, 7.23], [-7.07, 3.13, 9.33], [-8.83, 4.62, 9.66], [-0.0, 1.98, 9.74], [-10.6, 0.82, 10.14], [-8.83, 4.31, 12.03], [0.0, 0.54, 12.5], [-8.83, 3.17, 12.5], [-8.83, 2.04, 12.98], [-7.07, 0.22, 14.85], [-8.83, 1.72, 15.32], [0.0, 4.36, 15.32], [-10.6, 3.22, 15.8], [-8.83, 1.4, 17.67], [0.0, 2.91, 18.14], [-8.83, 0.27, 18.14], [-8.83, 4.41, 18.62], [-7.05, 2.66, 20.54], [-8.94, 4.07, 20.91], [-10.6, 1.42, 21.12], [-10.58, 0.34, 21.71], [-8.93, 3.55, 23.3], [-0.07, 5.01, 24.1], [-8.75, 2.46, 23.8], [-8.55, 1.38, 24.39], [-4.18, 1.91, 43.81], [-0.42, 0.38, 43.78], [-2.65, 3.44, 43.78], [-4.19, 4.54, 42.32], [-1.54, 1.91, 42.33], [-0.21, 3.21, 40.89], [-2.88, 0.6, 40.9], [-9.49, 1.91, 39.48], [-1.54, 4.54, 39.51], [-0.22, 0.59, 38.09], [-2.87, 3.22, 38.09], [-9.49, 4.54, 36.68], [-1.54, 1.91, 36.68], [-0.22, 3.22, 35.27], [-2.87, 0.59, 35.27], [-4.19, 1.91, 33.86], [-1.54, 4.54, 33.86], [-0.22, 0.59, 32.45], [-2.87, 3.22, 32.45], [-9.49, 4.54, 31.02], [-1.54, 1.91, 31.04], [-0.19, 3.17, 29.6], [-2.87, 0.63, 29.58], [-9.4, 1.93, 28.12], [-1.51, 4.53, 28.25], [-0.05, 0.36, 26.74], [-3.0, 3.41, 26.81], [-1.7, 1.73, 26.12], [-9.48, 1.91, 43.81], [-5.72, 0.38, 43.78], [-7.95, 3.44, 43.78], [-9.49, 4.54, 42.32], [-6.84, 1.91, 42.33], [-5.51, 3.21, 40.89], [-8.18, 0.6, 40.9], [-4.19, 1.91, 39.48], [-6.84, 4.54, 39.51], [-5.52, 0.59, 38.09], [-8.17, 3.22, 38.09], [-4.19, 4.54, 36.68], [-6.84, 1.91, 36.68], [-5.52, 3.22, 35.27], [-8.17, 0.59, 35.27], [-9.49, 1.91, 33.86], [-6.84, 4.54, 33.86], [-5.52, 0.59, 32.45], [-8.17, 3.22, 32.45], [-4.17, 4.57, 31.04], [-6.86, 1.89, 31.06], [-5.52, 3.22, 29.7], [-8.17, 0.6, 29.62], [-4.28, 1.95, 28.21], [-6.86, 4.47, 28.28], [-5.56, 0.52, 26.84], [-8.28, 3.47, 26.77], [-7.08, 1.85, 25.73]], "largest_force_eV_per_A": 0.064}, "notes_on_the_results": {"warnings": ["AlP's bare levels, and so the dipole, are those of its partly filled plane, and may be far from a real surface's. So may the line-up, where the crystals hardly bond.", "The joined cell has rearranged, moving an atom of Cd in CdCN₂ by 1.3 Å, and another search could end elsewhere.", "Alone, the slab of AlP has rearranged, moving an atom of Al by 1.2 Å. Its bare levels are that slab's, and the work is measured against it."]}, "run_times": ["structure search with the learned potential PET-MAD and D3 (140 atoms): 448 s on 16 vCPUs (AMD EPYC).", "r²SCAN+rVV10 potentials and edges of a bulk crystal in our DFT code, 2 runs (2 to 4 atoms): 4 to 12 s each on 16 vCPUs (AMD EPYC).", "HSE06 band edges of a bulk crystal in our DFT code, 2 runs (2 to 4 atoms): 4 to 6 s each on 16 vCPUs (AMD EPYC).", "r²SCAN+rVV10 relaxation of a slab in our DFT code, 5 runs (56 to 140 atoms): 34 to 410 s each on 16 vCPUs (AMD EPYC).", "r²SCAN+rVV10 single point of a slab in our DFT code, 5 runs (56 to 140 atoms): 12 to 62 s each on 16 vCPUs (AMD EPYC, Intel Xeon)."]}